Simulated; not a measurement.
{"property": "nucleation of a metal on a surface: a small cluster, flat against heaped", "metal": "In", "atoms": 6, "substrate": "bare TiN(100)", "series": ["In clusters on bare TiN(100), by the number of atoms", "Clusters of 6 atoms on bare TiN(100), by the metal", "Clusters of 6 In atoms, by the substrate"], "slab": "The slab was cut from the bulk crystal, with 4 atomic layers. The lowest 2 are held at the bulk's places. Its cell has 104 atoms. ", "method": "Plane-wave PAW DFT, with a dipole correction, a 3×3 k-mesh and 0.15 eV of Gaussian smearing, from which the energies are extrapolated to none. r²SCAN+rVV10 (cutoff 510 eV) chose the structures. RPBE (510 eV) and PBEsol (510 eV) relaxed those again wherever they give a value, with no wider search. All are on r²SCAN+rVV10's lattice. In the DFT code each final energy had a search for lower electronic states with collinear spins, which doesn't try every magnetic order. There is no spin–orbit, zero-point or thermal term, and no vibrations were calculated. The free atom is in each method's lowest state, which needn't be the real atom's.", "search": "The learned potentials PET-MAD-S v1.6.0 and PET-OMat-S v1.0.0 (with D3) and a third one relaxed 490 random, grown and altered starts, and any that split or came within 4.3 Å of its periodic image was dropped. r²SCAN+rVV10 at 450 eV on a 2×2 k-mesh shifted off Γ began to relax 22 of their low structures, and went on with 6, of which 3 had the full settings. A potential also chose some of the relaxations' steps, but every structure here ends on DFT's own forces (at most 0.06 eV/Å, or 0.08 in the other relaxed methods).", "definitions": "A cluster is heaped if an atom sits on top of others, or stands over 1.2 Å above one and clearly further from the slab, so an upright one counts. Any other is called flat, and can be tilted, puckered or even three-dimensional. Either may be a saddle. One under which a bond of the slab has parted counts apart, as reacted. Reactions, alloying and defects weren't searched for. But for their difference, the energies are of the lower of flat and heaped, and a positive binding is a gain.", "known_errors": "This method missed our own marks against measurements. In r²SCAN+rVV10, dimers' binding on metals had a median error of 47% (0.09 eV; always guessing the measured median gives 34%), too strong in 6 of 14, with the right sign in 10 of 11 changes over 0.1 eV. Lone atoms' binding, nearly all on metals, had a median error of 26% (0.53 eV; always guessing the measured median gives 15%), too strong in 21 of 26, with the right sign in 48 of 62 changes over 0.1 eV. Whether the flat cluster of six is the lower gave the observed wetting in 50 of 59 pairs, and wrongly said 'wets' in 9 and 'does not wet' in 0, while guessing that metals alone are wetted gets 50. No nitride, silica or passivated face was among these. A search of twice the effort from another seed, on 25 random pairs of this sort, ended over 0.1 eV lower for 8 of 129 structures and as much higher for 1 (by at most 1.2 eV, or 11% of that one's binding against free atoms). It found 6 forms that the first hadn't, and missed 3. With a denser mesh (and a metal one layer thicker) or a wider sheet, the binding per atom of 12 clusters of four against free atoms moved by at most 0.09 eV (2%). Heaped less flat moved by at most 0.11 eV (10% of its mean size), but for one case whose new search missed the lowest heap, by 2.0 eV.", "doubts": ["Some of these results are doubtful; see the notes after them."], "energies_eV": {"heaped less flat, for the whole cluster (positive if flat is lower)": {"r²SCAN+rVV10": 0.27, "RPBE": 0.05, "PBEsol": 0.18}, "binding per atom, against lone adatoms": {"r²SCAN+rVV10": 0.57, "RPBE": 0.52, "PBEsol": 0.6}, "binding of the last atom, against a lone adatom": {"r²SCAN+rVV10": 0.47, "RPBE": 0.44, "PBEsol": 0.5}, "binding per atom, against free atoms": {"r²SCAN+rVV10": 2.49, "RPBE": 1.64, "PBEsol": 2.46}, "binding against two clusters, of 4 and 2 atoms": {"r²SCAN+rVV10": 0.08, "RPBE": 0.13, "PBEsol": 0.16}, "binding against two clusters, of 3 and 3 atoms": {"r²SCAN+rVV10": 0.52, "RPBE": 0.49, "PBEsol": 0.6}}, "agreement_on_the_sign": {"heaped less flat, for the whole cluster (positive if flat is lower)": "too close to tell, as a value is within 0.05 eV of zero", "binding per atom, against lone adatoms": "all 3 methods agree"}, "structures_in_r²SCAN+rVV10": {"surface_cell_ang": [[10.77, 0.0], [0.0, 10.77]], "flat": {"shape": "planar", "raised_atoms": 0, "distances_between_neighbours_ang": [3.05, 3.05, 3.1, 3.1, 3.17, 3.18], "each_atom's_nearest_in_the_slab_ang": ["N 2.43", "N 2.36", "N 2.43", "N 2.37", "N 2.39", "N 2.39"], "heights_over_the_clean_slab's_highest_atom_but_H_ang": [2.4, 2.29, 2.4, 2.29, 2.35, 2.35], "largest_move_of_a_slab_atom_but_H_ang": 0.07, "bader_charge_e": 0.27, "atoms'_Hirshfeld_moments_muB": [0.0, 0.0, 0.0, 0.0, 0.0, 0.0], "moment_of_the_cell_muB": 0.0, "work_function_eV": 3.82, "binding_within_the_cluster_lifted_off_and_frozen_eV": 7.72, "binding_of_that_frozen_cluster_to_the_slab_eV": 7.21, "distance_to_its_periodic_image_ang": 5.8, "atoms_from_its_middle_ang": ["In 0.46 -2.19 0.05", "In 2.16 0.40 -0.06", "In -0.46 2.19 0.05", "In -2.16 -0.40 -0.06", "In 3.77 2.99 0.00", "In -3.77 -2.99 0.01"], "nearest_slab_atoms_ang": ["N 2.07 0.42 -2.42", "N -2.07 -0.42 -2.42", "N 3.72 2.90 -2.38", "N -3.72 -2.90 -2.38", "N 0.43 -2.07 -2.38", "N -0.42 2.07 -2.38", "Ti -4.17 -0.81 -2.45", "Ti 4.18 0.80 -2.45", "Ti -2.52 1.69 -2.46", "Ti 2.53 -1.69 -2.46", "Ti 3.32 5.00 -2.46", "Ti -3.31 -5.00 -2.46", "Ti -0.84 4.17 -2.46", "Ti 5.82 3.32 -2.47", "Ti 0.84 -4.17 -2.46", "Ti -5.81 -3.32 -2.47", "Ti 0.00 0.00 -2.45", "Ti 1.64 2.53 -2.46", "Ti -1.64 -2.53 -2.46"]}, "heaped": {"shape": "three-dimensional", "raised_atoms": 1, "distances_between_neighbours_ang": [2.96, 3.01, 3.01, 3.03, 3.03, 3.34, 3.34, 3.38, 3.39], "each_atom's_nearest_in_the_slab_ang": ["N 2.38", "N 2.40", "N 2.42", "N 2.43", "Ti 4.24", "N 2.37"], "heights_over_the_clean_slab's_highest_atom_but_H_ang": [2.31, 2.31, 2.35, 2.36, 4.17, 2.32], "largest_move_of_a_slab_atom_but_H_ang": 0.09, "bader_charge_e": 0.04, "atoms'_Hirshfeld_moments_muB": [0.0, 0.0, 0.0, 0.0, 0.0, 0.0], "moment_of_the_cell_muB": 0.0, "work_function_eV": 3.96, "binding_within_the_cluster_lifted_off_and_frozen_eV": 8.31, "binding_of_that_frozen_cluster_to_the_slab_eV": 6.35, "distance_to_its_periodic_image_ang": 5.8, "atoms_from_its_middle_ang": ["In -0.05 -1.65 -0.32", "In -0.97 2.94 -0.33", "In -2.87 0.21 -0.29", "In 1.86 1.09 -0.28", "In -0.51 0.60 1.54", "In 2.54 -3.19 -0.31"], "nearest_slab_atoms_ang": ["N 2.41 -3.12 -2.68", "N -0.07 -1.46 -2.70", "N -0.90 2.66 -2.71", "N -2.54 0.19 -2.69", "N 1.57 1.02 -2.69", "Ti -1.33 4.77 -2.72", "Ti -4.66 -0.22 -2.72", "Ti 3.69 1.45 -2.73", "Ti 0.32 -3.58 -2.73", "Ti 4.53 -2.71 -2.76", "Ti 2.83 -5.21 -2.77", "Ti -3.03 2.30 -2.76", "Ti -2.18 -1.93 -2.76", "Ti 1.20 3.13 -2.76", "Ti 2.05 -1.04 -2.75", "Ti -0.49 0.61 -2.70"]}}, "lone_adatom": {"binding_against_the_free_atom_eV": {"r²SCAN+rVV10": 1.92, "RPBE": 1.12, "PBEsol": 1.87}, "in_r²SCAN+rVV10": {"each_atom's_nearest_in_the_slab_ang": ["N 2.28"], "heights_over_the_clean_slab's_highest_atom_but_H_ang": [2.22], "largest_move_of_a_slab_atom_but_H_ang": 0.06, "bader_charge_e": -0.04, "atoms'_Hirshfeld_moments_muB": [0.0], "moment_of_the_cell_muB": 0.0, "work_function_eV": 3.38}}, "free_atom's_unpaired_electrons": {"r²SCAN+rVV10": 1.0, "RPBE": 1.0, "PBEsol": 1.0}, "clean_slab_in_r²SCAN+rVV10": {"work_function_eV": 2.77}, "other_runs": "Those of the lone adatom, the clean slab and the other references are in this pair's record of two atoms, and each smaller cluster's in its own.", "notes_on_the_results": {"doubts": ["With 5 and 6 In a learned potential gave a lower structure that came too near its periodic image, such as an endless chain, so a larger cell may hold a lower and longer shape."]}, "run_times": ["relaxations with a learned potential, and not DFT, 5 runs (110 atoms): 1 to 30 s each on one shared H100.", "search for a cluster's structures on the learned potential PET-MAD-S v1.6.0 (110 atoms): 331 s on 8 vCPUs (Intel Xeon).", "search for a cluster's structures on the learned potential PET-OMat-S v1.0.0 (110 atoms): 318 s on 8 vCPUs (Intel Xeon).", "r²SCAN+rVV10 points of a first look at a cluster, in the DFT code, 6 runs (110 atoms): 76 to 746 s each on 8 vCPUs (AMD EPYC, Intel Xeon).", "r²SCAN+rVV10 points of a first look at a cluster (first steps chosen on PET-OMat-S v1.0.0, corrected to them), in the DFT code, 12 runs (110 atoms): 85 to 938 s each on 8 vCPUs (AMD EPYC, Intel Xeon).", "r²SCAN+rVV10 points of a first look at a cluster (first steps chosen on PET-MAD-S v1.6.0, corrected to them), in the DFT code, 4 runs (110 atoms): 88 to 463 s each on 8 vCPUs (AMD EPYC, Intel Xeon).", "r²SCAN+rVV10 points that relax a cluster (first steps chosen on PET-OMat-S v1.0.0, corrected to them), in the DFT code, 3 runs (110 atoms): 138 to 306 s each on 8 vCPUs (AMD EPYC, Intel Xeon).", "r²SCAN+rVV10 points that relax a cluster, with the search for lower states (first steps chosen on PET-OMat-S v1.0.0, corrected to them), in the DFT code, 2 runs (110 atoms): 378 to 382 s each on 32 vCPUs (AMD EPYC).", "r²SCAN+rVV10 points that relax a cluster, with the search for lower states, in the DFT code (110 atoms): 468 s on 32 vCPUs (AMD EPYC).", "RPBE points that relax a cluster, with the search for lower states (first steps chosen on PET-OMat-S v1.0.0, corrected to them), in the DFT code, 2 runs (110 atoms): 639 to 1,208 s each on 32 vCPUs (AMD EPYC, Intel Xeon).", "PBEsol points that relax a cluster, with the search for lower states (first steps chosen on PET-OMat-S v1.0.0, corrected to them), in the DFT code, 2 runs (110 atoms): 428 to 502 s each on 32 vCPUs (AMD EPYC 9755, Intel Xeon).", "r²SCAN+rVV10 single points of a cluster lifted off its slab, with the search for lower states, in the DFT code, 2 runs (6 atoms): 263 to 433 s each on 8 vCPUs (AMD EPYC 9755)."]}